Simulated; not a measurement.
{"subject": "Diffusion of F as an interstitial along the Σ5 (310)[001] symmetric tilt boundary of NiAl (CsCl type)", "series": ["Interstitials diffusing along the Σ5 (310)[001] symmetric tilt boundary of NiAl (CsCl type), in which the moving element changes", "Diffusion of F as an interstitial along grain boundaries of NiAl (CsCl type), in which the boundary changes"], "method": "Plane-wave PAW r²SCAN, at a cutoff of 570 eV, with no spin–orbit coupling, zero-point energy, tunnelling or entropy. The periodic cell has 168 sites and one defect, 8.6 Å from its images. Its size is fixed, as are the atoms at its second boundary, 13.1 Å away. The perfect crystal's cell has 128 sites, and meshes that are about as dense. A learned potential proposed the defect's forms and the hops between them, some of several atoms at once, within about 4.5 Å of the boundary. An optimiser of ours then relaxed on r²SCAN's forces the forms that might be lowest, and the forms and saddles of the lowest routes, aiming at 0.03 eV/Å, on 5 k-points and with a Gaussian smearing of 0.25 eV. Those runs had no spin. Hops in which atoms pass from site to site in a ring round the cell, or that take an antisite about half its width from the rest of the defect, were left out. Each relaxed hop was traced from end to end, in steps that move no atom by more than about 1 Å, so a short one may have no points but its ends and its top. No frequencies were calculated. Each energy is a single point on 28 k-points, with a search for lower electronic states, extrapolated from a smearing of 0.15 eV. There the program solves a few k-points and interpolates to the rest, and the search's trials take a coarser mesh. The other methods are such single points on r²SCAN's deciding structures, on 28 k-points, scaled to their own volume of NiAl: PBEsol (510 eV, lengths × 0.9993) and RPBE (510 eV, lengths × 1.0186). Lengths, charges and moments are r²SCAN's. A route is a chain of hops that carries F on without end, at least partly along the named direction, and its migration barrier is its highest point over that defect's lowest form. Each migration barrier counts from the lowest state in its own cell, so where the boundary binds the mover it can have a higher one than the crystal and still carry more.", "known_errors": "In random cases without a gap, a second search, twice as hard and on another potential, changed the easiest direction's value by 0.03 eV on average (2% of the mean value), and by over 0.1 eV in 4 of 32, and the other direction's by 0.02 eV on average (1% of the mean value), and by over 0.1 eV in 3 of 32. In tests, mostly of metals' grain boundaries, a new search in a cell of about twice the area changed the easiest direction's value by 0.15 eV on average (8% of the mean value), and by over 0.1 eV in 7 of 12, and the other direction's by 0.13 eV on average (6% of the mean value), and by over 0.1 eV in 3 of 11. One ordered boundary or interface at 0 K isn't a real one, which is more disordered and has many routes.", "lab_check": "Too few measurements could be compared to pass or fail our migration barriers in conducting compounds. The mean error of r²SCAN was 1.56 eV for 3 loosely measured activation energies of guests in films of TiN (205% of their size, with all of ours too high). Such measurements disagree widely, and a film may have open gaps between its grains.", "clean_boundary": {"method": "r²SCAN", "crystal": "CsCl type", "sigma": 5, "disorientation_deg": 36.87, "energy_J_m2": 1.22, "excess_volume_A": 0.39, "work_of_separation_J_m2": 3.52, "roomiest_hole_radius_A": 2.18, "roomiest_hole_radius_in_the_bulk_A": 1.6, "repeat_in_coincidence_cells": 1, "found_by": "A search of 664 trials on interatomic potentials, ranked by the learned PET-MAD, varied the grains' slide, the boundary's number of atoms and its repeat, at the crystal's composition. r²SCAN relaxed the lowest candidates, and this is the lowest of those that ended soundly, or the simplest that ties with it."}, "doubts": ["Some of these results are doubtful; see the notes after them."], "in_the_perfect_crystal": [{"defect": "F as an interstitial", "searched": {"PET-MAD": {"starts": 23, "forms": 2, "paths": 85}, "r²SCAN": {"forms": 1, "paths": 7, "further_tops_looked_at": 5}}, "forms": [{"form": "A", "F": {"neighbours_A": {"Al": [1.77, 1.77], "Ni": [2.11, 2.12]}, "next_atom_beyond_those_A": 2.57, "Voronoi_volume_A3": 9.3}, "over_the_lowest_form_eV": {"r²SCAN": 0.0}}], "main_hops": [{"hop": 1, "between_forms": ["A", "A"], "atoms_that_move_A": [["F", 0.85]], "F_at_the_top": {"neighbours_A": {"Al": [1.76, 1.76]}, "next_atom_beyond_those_A": 2.09, "Voronoi_volume_A3": 9.3, "Bader_charge_e": -1.03}, "top_over_its_two_ends_eV": {"r²SCAN": [0.01, 0.01]}, "top_over_the_lowest_form_eV": {"r²SCAN": 0.01}}, {"hop": 2, "between_forms": ["A", "A"], "atoms_that_move_A": [["F", 2.21]], "F_at_the_top": {"neighbours_A": {"Al": [1.79, 2.18, 2.18], "Ni": [1.98, 1.98]}, "next_atom_beyond_those_A": 2.65, "Voronoi_volume_A3": 9.2, "Bader_charge_e": -1.02}, "top_over_its_two_ends_eV": {"r²SCAN": [0.34, 0.34]}, "top_over_the_lowest_form_eV": {"r²SCAN": 0.34}}], "lowest_route_in_any_direction": {"hops_in_a_repeat": 3, "repeat_A": 2.86, "highest_hop": 2, "migration_barrier_eV": {"r²SCAN": 0.34, "PBEsol": 0.24, "RPBE": 0.3}}}], "at_the_boundary": [{"defect": "F as an interstitial", "searched": {"PET-MAD": {"starts": 119, "forms": 36, "paths": 192}, "r²SCAN": {"forms": 8, "paths": 9, "further_tops_looked_at": 21}}, "forms": [{"form": "A", "F": {"height_A": 0.03, "neighbours_A": {"Al": [1.86, 1.87, 1.88]}, "next_atom_beyond_those_A": 2.71, "Voronoi_volume_A3": 11.4}, "over_the_lowest_form_eV": {"r²SCAN": 0.0}}, {"form": "B", "F": {"height_A": 0.86, "neighbours_A": {"Al": [1.9, 1.9], "Ni": [1.99, 2.07]}, "next_atom_beyond_those_A": 2.66, "Voronoi_volume_A3": 10.9}, "over_the_lowest_form_eV": {"r²SCAN": 0.65}}, {"form": "C", "F": {"height_A": 0.0, "neighbours_A": {"Al": [1.74, 1.74]}, "next_atom_beyond_those_A": 2.4, "Voronoi_volume_A3": 11.7}, "over_the_lowest_form_eV": {"r²SCAN": 0.69}}, {"form": "D", "F": {"height_A": 0.01, "neighbours_A": {"Al": [1.93, 1.94], "Ni": [2.18, 2.19]}, "next_atom_beyond_those_A": 2.69, "Voronoi_volume_A3": 10.6}, "over_the_lowest_form_eV": {"r²SCAN": 0.72}}, {"form": "E", "F": {"height_A": 0.01, "neighbours_A": {"Al": [1.84, 1.84]}, "next_atom_beyond_those_A": 2.28, "Voronoi_volume_A3": 10.6}, "over_the_lowest_form_eV": {"r²SCAN": 0.81}}, {"form": "F", "F": {"height_A": 1.29, "neighbours_A": {"Al": [1.84, 2.0], "Ni": [2.22, 2.26]}, "next_atom_beyond_those_A": 2.74, "Voronoi_volume_A3": 11.7}, "atoms_between_sites": ["F", "Ni"], "host_atoms_well_off_their_sites": 1, "over_the_lowest_form_eV": {"r²SCAN": 1.1}}, {"form": "G", "F": {"height_A": 0.56, "neighbours_A": {"Al": [1.83, 1.83]}, "next_atom_beyond_those_A": 2.18, "Voronoi_volume_A3": 11.9}, "atoms_between_sites": ["F", "Ni"], "host_atoms_well_off_their_sites": 1, "over_the_lowest_form_eV": {"r²SCAN": 1.35}}, {"form": "H", "F": {"height_A": 1.72, "neighbours_A": {"Al": [1.9, 1.96]}, "next_atom_beyond_those_A": 2.24, "Voronoi_volume_A3": 11.3}, "antisites": ["F on Ni"], "atoms_between_sites": ["Ni"], "host_atoms_well_off_their_sites": 1, "over_the_lowest_form_eV": {"r²SCAN": 1.48}}], "main_hops": [{"hop": 1, "between_forms": ["B", "B"], "atoms_that_move_A": [["F", 2.87]], "F_at_the_top": {"height_A": 0.26, "neighbours_A": {"Al": [1.83, 2.26], "Ni": [2.07, 2.25]}, "next_atom_beyond_those_A": 2.48, "Voronoi_volume_A3": 10.8}, "top_over_its_two_ends_eV": {"r²SCAN": [0.12, 0.12]}, "top_over_the_lowest_form_eV": {"r²SCAN": 0.77}}, {"hop": 2, "between_forms": ["D", "C"], "atoms_that_move_A": [["F", 2.19]], "F_at_the_top": {"height_A": 0.49, "neighbours_A": {"Al": [1.86, 2.03, 2.37], "Ni": [2.09, 2.09]}, "next_atom_beyond_those_A": 2.82, "Voronoi_volume_A3": 10.5}, "top_over_its_two_ends_eV": {"r²SCAN": [0.68, 0.7]}, "top_over_the_lowest_form_eV": {"r²SCAN": 1.4}}, {"hop": 3, "between_forms": ["E", "G"], "atoms_that_move_A": [["Ni", 1.67], ["F", 1.17]], "F_at_the_top": {"height_A": 0.53, "neighbours_A": {"Al": [1.82, 1.82], "Ni": [2.13]}, "next_atom_beyond_those_A": 2.5, "Voronoi_volume_A3": 11.3}, "top_over_its_two_ends_eV": {"r²SCAN": [0.6, 0.06]}, "top_over_the_lowest_form_eV": {"r²SCAN": 1.42}}, {"hop": 4, "between_forms": ["F", "H"], "atoms_that_move_A": [["F", 1.12]], "F_at_the_top": {"height_A": 1.72, "neighbours_A": {"Al": [1.9, 1.96]}, "next_atom_beyond_those_A": 2.24, "Voronoi_volume_A3": 11.3}, "top": "Its higher end, as no barrier was found between the two.", "top_over_its_two_ends_eV": {"r²SCAN": [0.38, 0.0]}, "top_over_the_lowest_form_eV": {"r²SCAN": 1.48}}, {"hop": 5, "between_forms": ["G", "H"], "atoms_that_move_A": [["F", 1.73]], "F_at_the_top": {"height_A": 0.94, "neighbours_A": {"Al": [1.86, 2.22, 2.31], "Ni": [2.26, 2.48, 2.53]}, "next_atom_beyond_those_A": 2.76, "Voronoi_volume_A3": 11.5}, "top_over_its_two_ends_eV": {"r²SCAN": [0.23, 0.1]}, "top_over_the_lowest_form_eV": {"r²SCAN": 1.58}}], "lowest_route_along_[001]": {"hops_in_a_repeat": 1, "repeat_A": {"[001]": 2.86, "[1-30]": 0.0}, "highest_hop": 1, "migration_barrier_eV": {"r²SCAN": 0.77, "PBEsol": 0.69, "RPBE": 0.67}}, "lowest_route_along_[1-30]": {"hops_in_a_repeat": 7, "repeat_A": {"[001]": 2.86, "[1-30]": 9.06}, "highest_hop": 5, "migration_barrier_eV": {"r²SCAN": 1.58, "PBEsol": 1.39, "RPBE": 1.36}}}], "result": {"in the perfect crystal": {"migration_barrier_eV": {"r²SCAN": 0.34, "PBEsol": 0.24, "RPBE": 0.3}}, "along [001]": {"migration_barrier_eV": {"r²SCAN": 0.77, "PBEsol": 0.69, "RPBE": 0.67}}, "along [1-30]": {"migration_barrier_eV": {"r²SCAN": 1.58, "PBEsol": 1.39, "RPBE": 1.36}}, "segregation_energy_eV_negative_if_bound": {"r²SCAN": -2.26, "PBEsol": -2.17, "RPBE": -2.04}, "easiest_top_over_the_lowest_state_in_the_perfect_crystal_eV": {"r²SCAN": -1.5, "PBEsol": -1.48, "RPBE": -1.37}, "easiest_direction_less_the_perfect_crystal_eV": {"r²SCAN": 0.43, "PBEsol": 0.46, "RPBE": 0.37}, "agreement": "The methods agree on the sign. In r²SCAN, PBEsol and RPBE the migration barrier is higher along the boundary. They span 0.09 eV, or 20% of the largest.", "with_the_segregation_energy_counted": {"about": "That difference plus the segregation energy is the change in the activation energy of the flux that this defect carries, while it's dilute and in equilibrium with the perfect crystal. A strongly bound one soon fills its sites, and then gains less. Another defect may carry more.", "easiest_direction_less_the_perfect_crystal_eV": {"r²SCAN": -1.84, "PBEsol": -1.72, "RPBE": -1.67}, "agreement": "The methods agree on the sign. In r²SCAN, PBEsol and RPBE that flux has a lower activation energy along the boundary. They span 0.17 eV, or 9% of the largest."}, "log10_rates": {"about": "The common logarithm of (kT/h) exp(−E/kT), per second, with that migration barrier as E. The prefactor is assumed, and entropies and correlation are left out, so it may be off by a few powers of ten. It's for a defect that is already there.", "at_100_C": {"easiest direction": {"r²SCAN": 2.5, "PBEsol": 3.6, "RPBE": 3.8, "spread": 1.3}, "perfect crystal": {"r²SCAN": 8.3, "PBEsol": 9.6, "RPBE": 8.8, "spread": 1.3}}, "at_400_C": {"easiest direction": {"r²SCAN": 7.4, "PBEsol": 8.0, "RPBE": 8.1, "spread": 0.7}, "perfect crystal": {"r²SCAN": 10.6, "PBEsol": 11.4, "RPBE": 10.9, "spread": 0.8}}}}, "structures": {"of": "F as an interstitial, at the boundary, relaxed in r²SCAN", "cell_A": [[8.5913, 0.0, 0.0], [0.0, 9.056, 0.0], [0.0, 0.0, 26.1439]], "boundary_at_z_A": 13.07, "symbols": "Al Ni Ni Al Al Al Al Ni Al Ni Ni Al Al Al Al Ni Al Ni Ni Al Al Al Al Ni Ni Al Ni Ni Al Ni Al Al Ni Al Ni Ni Al Al Ni Al Ni Ni Al Ni Al Al Ni Al Ni Ni Al Al Ni Al Ni Ni Al Ni Al Al Ni Al Ni Ni Al Al Ni Al Ni Ni Al Ni Ni Al Ni Ni Al Ni Al Al Ni Al Ni Ni Al Al Ni Al Ni Ni Al Ni Al Al Ni Al Ni Ni Al Al Ni Al Ni Ni Al Ni Al Al Ni Al Ni Ni Al Al Ni Al Ni Ni Al Ni Ni Al Ni Ni Al Ni Al Al Ni Al Ni Ni Al Al Ni Al Ni Ni Al Ni Al Al Ni Al Ni Ni Al Al Ni Al Ni Ni Al Ni Al Al Ni Al Ni Ni Al Al Ni Al Ni Ni Al Ni F", "lowest_form_A": [[1.43, 5.4, 0.0], [0.0, 1.01, 0.0], [0.0, 7.2, 1.18], [1.43, 2.71, 1.27], [1.43, 0.0, 1.85], [1.43, 0.0, 24.29], [1.43, 2.71, 24.87], [0.0, 7.2, 24.96], [4.3, 5.4, 0.0], [2.86, 1.01, 0.0], [2.86, 7.2, 1.18], [4.3, 2.71, 1.27], [4.3, 0.0, 1.85], [4.3, 0.0, 24.29], [4.3, 2.71, 24.87], [2.86, 7.2, 24.96], [7.16, 5.4, 0.0], [5.73, 1.01, 0.0], [5.73, 7.2, 1.18], [7.16, 2.71, 1.27], [7.16, 0.0, 1.85], [7.16, 0.0, 24.29], [7.16, 2.71, 24.87], [5.73, 7.2, 24.96], [0.0, 4.57, 2.0], [1.43, 6.34, 2.9], [0.0, 1.77, 2.96], [0.0, 8.17, 3.73], [1.43, 3.62, 3.84], [0.01, 5.44, 4.71], [1.43, 0.89, 4.73], [1.43, 7.27, 5.58], [0.0, 2.7, 5.67], [1.43, 4.53, 6.52], [0.01, -0.0, 6.52], [0.01, 6.36, 7.38], [1.43, 1.78, 7.48], [1.44, 8.16, 8.33], [-0.01, 3.61, 8.31], [1.44, 5.42, 9.22], [0.0, 0.88, 9.33], [-0.03, 7.28, 10.08], [1.44, 2.75, 10.17], [-0.13, 4.49, 10.93], [1.43, 9.11, 11.21], [1.44, 6.48, 11.72], [-0.07, 1.88, 11.86], [1.44, 3.29, 13.12], [0.01, 8.08, 13.08], [-0.08, 1.83, 14.28], [1.44, 6.43, 14.42], [1.44, 9.07, 14.95], [-0.11, 4.46, 15.21], [1.44, 2.71, 15.98], [-0.02, 7.25, 16.08], [0.0, 0.86, 16.83], [1.44, 5.39, 16.94], [-0.0, 3.59, 17.84], [1.44, 8.14, 17.82], [1.43, 1.76, 18.67], [0.01, 6.34, 18.77], [1.43, 4.51, 19.63], [0.01, -0.02, 19.63], [0.0, 2.68, 20.48], [1.43, 7.25, 20.57], [1.43, 0.88, 21.42], [0.0, 5.43, 21.43], [1.43, 3.61, 22.3], [0.0, 8.17, 22.42], [0.0, 1.76, 23.18], [1.43, 6.34, 23.24], [0.0, 4.57, 24.14], [2.86, 4.57, 2.0], [4.3, 6.34, 2.91], [2.86, 1.77, 2.96], [2.86, 8.17, 3.73], [4.3, 3.62, 3.84], [2.86, 5.44, 4.71], [4.29, 0.89, 4.73], [4.29, 7.27, 5.57], [2.86, 2.7, 5.67], [4.3, 4.53, 6.51], [2.86, -0.0, 6.52], [2.86, 6.36, 7.38], [4.3, 1.78, 7.46], [4.3, 8.16, 8.3], [2.88, 3.61, 8.31], [4.32, 5.45, 9.17], [2.86, 0.88, 9.33], [2.9, 7.28, 10.08], [4.32, 2.7, 10.1], [3.0, 4.49, 10.93], [4.31, 9.04, 11.2], [4.32, 6.35, 11.8], [2.94, 1.88, 11.86], [4.32, 3.66, 13.08], [2.86, 8.08, 13.08], [2.95, 1.83, 14.28], [4.31, 6.33, 14.35], [4.31, 9.01, 14.97], [2.99, 4.46, 15.21], [4.33, 2.67, 16.04], [2.89, 7.25, 16.08], [2.87, 0.86, 16.83], [4.32, 5.42, 16.98], [2.87, 3.58, 17.84], [4.3, 8.14, 17.85], [4.3, 1.76, 18.69], [2.86, 6.34, 18.78], [4.3, 4.51, 19.64], [2.86, -0.02, 19.63], [2.86, 2.68, 20.48], [4.29, 7.25, 20.58], [4.3, 0.88, 21.42], [2.86, 5.43, 21.43], [4.3, 3.61, 22.3], [2.86, 8.17, 22.42], [2.86, 1.77, 23.18], [4.3, 6.34, 23.24], [2.86, 4.57, 24.14], [5.73, 4.57, 2.0], [7.16, 6.34, 2.91], [5.73, 1.77, 2.96], [5.73, 8.18, 3.73], [7.16, 3.62, 3.84], [5.73, 5.44, 4.71], [7.16, 0.89, 4.73], [7.17, 7.27, 5.57], [5.73, 2.69, 5.66], [7.16, 4.53, 6.51], [5.73, -0.01, 6.51], [5.73, 6.36, 7.36], [7.16, 1.78, 7.46], [7.16, 8.16, 8.3], [5.73, 3.61, 8.3], [7.14, 5.45, 9.17], [5.73, 0.86, 9.31], [5.73, 7.29, 10.08], [7.14, 2.69, 10.1], [5.73, 4.48, 11.03], [7.15, 9.04, 11.2], [7.14, 6.35, 11.8], [5.73, 1.86, 11.88], [7.14, 3.66, 13.08], [5.73, 8.05, 13.08], [5.73, 1.82, 14.26], [7.15, 6.33, 14.35], [7.15, 9.01, 14.97], [5.73, 4.45, 15.12], [7.14, 2.67, 16.04], [5.73, 7.26, 16.08], [5.73, 0.84, 16.85], [7.14, 5.42, 16.98], [5.73, 3.59, 17.85], [7.16, 8.14, 17.85], [7.16, 1.76, 18.69], [5.73, 6.34, 18.79], [7.16, 4.51, 19.64], [5.73, -0.02, 19.64], [5.73, 2.68, 20.48], [7.16, 7.25, 20.58], [7.16, 0.88, 21.42], [5.73, 5.43, 21.43], [7.16, 3.61, 22.3], [5.73, 8.17, 22.42], [5.73, 1.76, 23.18], [7.16, 6.34, 23.24], [5.73, 4.57, 24.14], [1.43, 5.17, 13.04]], "top_of_the_easiest_route_A": [[1.43, 5.4, 0.0], [0.0, 1.01, 0.0], [0.0, 7.2, 1.18], [1.43, 2.71, 1.27], [1.43, 0.0, 1.85], [1.43, 0.0, 24.29], [1.43, 2.71, 24.87], [0.0, 7.2, 24.96], [4.3, 5.4, 0.0], [2.86, 1.01, 0.0], [2.86, 7.2, 1.18], [4.3, 2.71, 1.27], [4.3, 0.0, 1.85], [4.3, 0.0, 24.29], [4.3, 2.71, 24.87], [2.86, 7.2, 24.96], [7.16, 5.4, 0.0], [5.73, 1.01, 0.0], [5.73, 7.2, 1.18], [7.16, 2.71, 1.27], [7.16, 0.0, 1.85], [7.16, 0.0, 24.29], [7.16, 2.71, 24.87], [5.73, 7.2, 24.96], [0.0, 4.57, 2.0], [1.43, 6.34, 2.91], [0.0, 1.76, 2.96], [0.0, 8.17, 3.73], [1.43, 3.62, 3.84], [0.0, 5.44, 4.71], [1.43, 0.89, 4.73], [1.43, 7.26, 5.58], [0.0, 2.69, 5.67], [1.43, 4.53, 6.52], [0.0, -0.01, 6.53], [-0.0, 6.36, 7.38], [1.44, 1.78, 7.47], [1.43, 8.15, 8.33], [-0.0, 3.61, 8.32], [1.44, 5.43, 9.2], [0.03, 0.87, 9.36], [0.01, 7.29, 10.15], [1.47, 2.73, 10.1], [0.01, 4.49, 11.02], [1.49, 9.03, 11.19], [1.5, 6.29, 11.78], [0.14, 2.02, 11.84], [1.46, 3.67, 13.08], [0.22, 7.69, 13.12], [0.08, 1.98, 14.32], [1.5, 6.26, 14.38], [1.44, 9.03, 14.94], [-0.01, 4.49, 15.13], [1.45, 2.72, 16.05], [0.0, 7.28, 15.99], [0.01, 0.87, 16.8], [1.43, 5.43, 16.95], [-0.01, 3.61, 17.82], [1.42, 8.15, 17.82], [1.43, 1.78, 18.68], [-0.01, 6.35, 18.77], [1.43, 4.52, 19.63], [-0.0, -0.02, 19.62], [-0.0, 2.69, 20.47], [1.43, 7.26, 20.56], [1.43, 0.89, 21.41], [-0.0, 5.44, 21.43], [1.43, 3.62, 22.3], [-0.0, 8.17, 22.41], [-0.0, 1.77, 23.18], [1.43, 6.34, 23.24], [-0.0, 4.57, 24.14], [2.86, 4.57, 2.0], [4.3, 6.34, 2.91], [2.86, 1.77, 2.97], [2.87, 8.17, 3.73], [4.3, 3.62, 3.84], [2.87, 5.44, 4.72], [4.3, 0.89, 4.73], [4.3, 7.26, 5.58], [2.86, 2.7, 5.66], [4.31, 4.53, 6.52], [2.86, -0.01, 6.53], [2.87, 6.35, 7.38], [4.3, 1.79, 7.45], [4.31, 8.15, 8.31], [2.87, 3.63, 8.3], [4.31, 5.43, 9.2], [2.88, 0.86, 9.3], [2.89, 7.26, 10.06], [4.28, 2.72, 10.11], [2.89, 4.47, 11.05], [4.29, 9.04, 11.22], [4.29, 6.32, 11.8], [2.86, 1.86, 11.88], [4.29, 3.66, 13.08], [2.86, 8.07, 13.08], [2.85, 1.85, 14.26], [4.27, 6.31, 14.37], [4.28, 9.04, 14.95], [2.88, 4.45, 15.11], [4.28, 2.7, 16.02], [2.88, 7.27, 16.09], [2.86, 0.86, 16.84], [4.3, 5.42, 16.95], [2.87, 3.61, 17.83], [4.3, 8.15, 17.84], [4.29, 1.78, 18.69], [2.86, 6.35, 18.77], [4.3, 4.52, 19.63], [2.86, -0.01, 19.62], [2.86, 2.69, 20.48], [4.3, 7.26, 20.56], [4.29, 0.88, 21.41], [2.86, 5.44, 21.43], [4.3, 3.62, 22.3], [2.86, 8.17, 22.41], [2.86, 1.77, 23.18], [4.3, 6.34, 23.24], [2.86, 4.57, 24.14], [5.73, 4.57, 2.0], [7.16, 6.34, 2.91], [5.73, 1.77, 2.97], [5.73, 8.17, 3.73], [7.16, 3.62, 3.84], [5.74, 5.44, 4.71], [7.16, 0.89, 4.73], [7.16, 7.26, 5.58], [5.74, 2.69, 5.67], [7.17, 4.53, 6.52], [5.74, -0.0, 6.53], [5.74, 6.35, 7.38], [7.17, 1.78, 7.48], [7.17, 8.16, 8.34], [5.74, 3.61, 8.33], [7.17, 5.43, 9.21], [5.7, 0.89, 9.31], [5.73, 7.27, 10.11], [7.16, 2.71, 10.16], [5.72, 4.48, 11.04], [7.11, 9.06, 11.09], [7.15, 6.31, 11.81], [5.62, 1.93, 11.86], [7.15, 3.63, 13.08], [5.52, 7.92, 13.12], [5.66, 1.88, 14.28], [7.13, 6.31, 14.35], [7.13, 9.06, 14.99], [5.71, 4.47, 15.11], [7.14, 2.7, 16.0], [5.71, 7.28, 16.04], [5.71, 0.87, 16.85], [7.16, 5.43, 16.94], [5.73, 3.6, 17.82], [7.16, 8.15, 17.8], [7.16, 1.77, 18.67], [5.73, 6.35, 18.77], [7.16, 4.52, 19.62], [5.73, -0.01, 19.62], [5.73, 2.69, 20.48], [7.16, 7.26, 20.57], [7.16, 0.89, 21.41], [5.73, 5.44, 21.43], [7.16, 3.62, 22.3], [5.73, 8.17, 22.41], [5.73, 1.77, 23.18], [7.16, 6.34, 23.24], [5.73, 4.57, 24.14], [-0.95, 0.31, 12.81]]}, "notes_on_the_results": {"doubts": ["For F as an interstitial, at the boundary: its route along [1-30] passes a form with an atom on another element's site, and such routes weren't sought systematically."]}, "run_times": ["search for forms and paths on the learned potential PET-MAD (169 atoms): 3,239 s on 16 vCPUs (Intel Xeon).", "r²SCAN relaxations of forms, paths and saddles in the DFT code, 27 runs (169 atoms): 80 to 2,586 s each on 16 vCPUs (AMD EPYC, Intel Xeon).", "search for forms and paths on the learned potential PET-MAD, 15 runs (129 to 169 atoms): 4 to 1,215 s each on 8 vCPUs (AMD EPYC, Intel Xeon).", "r²SCAN single point, with a search for lower electronic states, in the DFT code, 13 runs (169 atoms): 49 to 83 s each on one H100.", "PBEsol stresses of the perfect crystal, for its lattice, in the DFT code (2 atoms): 5 s on 16 vCPUs (AMD EPYC).", "PBEsol single point, with a search for lower electronic states, in the DFT code, 3 runs (169 atoms): 26 to 33 s each on one H100.", "RPBE stresses of the perfect crystal, for its lattice, in the DFT code (2 atoms): 7 s on 16 vCPUs (AMD EPYC).", "RPBE single point, with a search for lower electronic states, in the DFT code, 3 runs (169 atoms): 28 to 29 s each on one H100.", "r²SCAN single point, with a search for lower electronic states, in the DFT code, 5 runs (128 to 168 atoms): 307 to 982 s each on 16 vCPUs (AMD EPYC, Intel Xeon).", "PBEsol single point, with a search for lower electronic states, in the DFT code, 3 runs (129 to 168 atoms): 100 to 372 s each on 16 vCPUs (AMD EPYC, Intel Xeon).", "RPBE single point, with a search for lower electronic states, in the DFT code, 3 runs (129 to 168 atoms): 134 to 1,405 s each on 16 vCPUs (Intel Xeon).", "r²SCAN relaxations of forms, paths and saddles in the DFT code, 13 runs (129 atoms): 95 to 2,914 s each on 8 vCPUs (AMD EPYC, Intel Xeon).", "PBEsol single point, with a search for lower electronic states, in the DFT code (128 atoms): 19 s on one H200.", "RPBE single point, with a search for lower electronic states, in the DFT code (128 atoms): 20 s on one H200."]}